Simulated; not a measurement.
{"property": "segregation of a dopant, solute or vacancy to a planar fault", "host": "Au", "host_structure": "fcc", "fault": "top of the slip by 1/6[1 1 -2] on (1 1 1)", "guest": "Ir on a site of Au", "series": ["Guests on sites of Au at the top of the slip by 1/6[1 1 -2] on (1 1 1) in fcc Au"], "definition": "A segregation energy is that of the cell with the guest at a site, less that with it at the reference, 10.8 Å from the fault's middle. A negative one means that the fault binds the guest. The crystal has slipped by 0.55 of the vector, where its energy is highest, so a negative one lowers the barrier to slip.", "method": "r²SCAN, with plane waves and PAW, in a fixed periodic cell of 108 sites, in which the faults lie 22 Å apart and the guest 10.1 Å from its images. The learned potential PET-MAD, which knows no charge, relaxed 15 starts, with the guest or its neighbours pushed off each site. r²SCAN relaxed every atom, from each ideal site, keeping each start's symmetry, with each atomic plane's centre held sideways. The plane waves faded out smoothly about a cutoff of 570 eV, with Gaussian smearing of 0.2 eV, and energies are taken to zero width. It was relaxed on 4×4×1 k-points, and its energy is on 6×6×2. The DFT code's search for lower electronic states ran on each final structure, on the coarser mesh, and included magnetic ones. PBEsol and RPBE repeated the main sites as single points on r²SCAN's structures, at 330 and 330 eV. The structures were scaled by 0.990 for PBEsol and 1.018 for RPBE, which brings the pure host to that functional's own volume. There is no spin–orbit coupling, and no vibration or temperature. Neighbours are listed out to 3.56 Å, or to 1.22 times the nearest one's distance if that is more.", "known_errors": "These segregation energies haven't been checked against measurements. Wider or longer cells, or denser k-meshes, moved the energies of ten substitutional solutes in nonmagnetic elemental metals by 0.005 eV (5%) on average, and at most by 0.02. Larger cells weren't tried in compounds. A search with three times the starts and no symmetry changed one of 13 cases drawn at random, none of them an interstitial, by over 0.01 eV. That was Ni in TiN, by 0.06, which can leave its site in several directions. A metal's expansion is an estimate, corrected by the finer mesh's stress and a guessed stiffness, and can differ by 0.05 Å from its relaxed structure's.", "segregation_energy_on_the_site_nearest_the_fault's_middle_eV": {"r2SCAN": 0.117, "PBEsol": 0.126, "RPBE": 0.103}, "agreement": "The methods agree on the sign. They span 0.023, or 20% of their mean size.", "lowest_site_near_the_fault": {"height_ang": -6.0, "segregation_energy_eV": {"r2SCAN": 0.01, "PBEsol": 0.01, "RPBE": 0.007}}, "sites": [{"height_ang": -1.23, "segregation_energy_eV": {"r2SCAN": 0.117, "PBEsol": 0.126, "RPBE": 0.103}, "r2SCAN": {"without_the_guest": {"neighbours_ang": "2 Au at 2.857, 6 Au at 2.916, 3 Au at 2.924, 1 Au at 3.462", "bader_charge_e": 0.0}, "neighbours_ang": "2 Au at 2.814, 1 Au at 2.859, 4 Au at 2.865, 2 Au at 2.871, 2 Au at 2.884, 1 Au at 3.505", "move_off_the_site_ang": 0.03, "bader_charge_e": 0.0, "segregation_on_the_coarser_mesh_eV": 0.081}}, {"height_ang": -3.62, "segregation_energy_eV": {"r2SCAN": 0.042, "PBEsol": 0.044, "RPBE": 0.034}, "r2SCAN": {"without_the_guest": {"neighbours_ang": "9 Au at 2.916, 3 Au at 2.924", "bader_charge_e": 0.0}, "neighbours_ang": "1 Au at 2.862, 2 Au at 2.867, 4 Au at 2.877, 5 Au at 2.883", "move_off_the_site_ang": 0.01, "bader_charge_e": 0.0, "segregation_on_the_coarser_mesh_eV": 0.031}}, {"height_ang": -6.0, "segregation_energy_eV": {"r2SCAN": 0.01, "PBEsol": 0.01, "RPBE": 0.007}, "r2SCAN": {"without_the_guest": {"neighbours_ang": "12 Au at 2.916", "bader_charge_e": 0.0}, "neighbours_ang": "6 Au at 2.873, 6 Au at 2.879", "move_off_the_site_ang": 0.0, "bader_charge_e": 0.0, "segregation_on_the_coarser_mesh_eV": 0.015}}, {"height_ang": -8.38, "segregation_energy_eV": {"r2SCAN": 0.004}, "r2SCAN": {"without_the_guest": {"neighbours_ang": "12 Au at 2.916", "bader_charge_e": 0.0}, "neighbours_ang": "6 Au at 2.872, 6 Au at 2.879", "move_off_the_site_ang": 0.0, "bader_charge_e": 0.0, "segregation_on_the_coarser_mesh_eV": 0.005}}, {"height_ang": -10.76, "role": "the reference", "stands_at_eV": 0.0, "r2SCAN": {"without_the_guest": {"neighbours_ang": "12 Au at 2.917", "bader_charge_e": 0.0}, "neighbours_ang": "6 Au at 2.872, 6 Au at 2.879", "move_off_the_site_ang": 0.0, "bader_charge_e": 0.0}}], "change_in_the_fault's_energy_for_each_percent_of_those_sites_mJ_per_m2": {"about": "It's an estimate for dilute guests spread at random, with no segregation. One part sums the energies on the 6 atomic planes of Au nearest the fault, and is uncertain by about 0.7, from the reference alone. The other is from the fault's own stress, as each per cent changes the lattice by −0.073%, taken as alike along all axes.", "r2SCAN": 5.6, "its_parts": {"from_the_sites": 7.4, "from_the_lattice": -1.8}}, "relaxation_volume_at_the_reference_from_the_cell's_pressure_r2SCAN_ang3": -3.8, "clean_fault_r2SCAN": {"energy_mJ_per_m2": 76.1, "expansion_along_the_normal_ang": 0.09, "volume_for_each_site_ang3": 17.62}, "perfect_crystal_r2SCAN": {"space_group": "Fm-3m (225)", "unstrained_cell_to_which_the_indices_refer": {"a_ang": 4.124, "b_ang": 4.124, "c_ang": 4.124, "alpha": 90.0, "beta": 90.0, "gamma": 90.0}, "bulk_modulus_at_fixed_shape_and_sites_GPa": 154}, "structures_r2SCAN": {"about": "The atoms are those nearest the guest, in Å from it, with z along the fault's normal.", "cell_ang": [[8.749, -5.051, 0.0], [0.0, 10.103, 0.0], [0.802, 0.463, 21.524]], "at_a_height_of_-1.23_ang": ["Ir 0.000 0.000 0.000", "Au 0.775 -1.199 2.425", "Au -0.651 1.271 2.425", "Au -1.442 -0.833 -2.324", "Au 1.439 -0.831 -2.333", "Au 0.000 1.661 -2.333", "Au 1.432 2.483 0.044", "Au 2.867 -0.001 0.044", "Au -1.430 -2.489 0.046", "Au -2.871 0.006 0.046", "Au 1.436 -2.501 0.017", "Au -1.448 2.494 0.017", "Au -2.129 -1.229 2.499", "Au 2.274 1.313 2.495", "Au 2.942 1.699 -2.366", "Au -0.005 -3.399 -2.366", "Au -2.946 1.695 -2.366", "Au -0.658 -3.756 2.487", "Au -3.582 1.308 2.487", "Au 3.719 -1.223 2.487", "Au 0.801 3.832 2.487", "Au -0.653 -0.377 4.862", "Au 2.255 -3.734 2.472", "Au -2.106 3.820 2.472", "Au 1.458 0.842 -4.729", "Au -0.003 -1.686 -4.728", "Au -1.462 0.841 -4.728", "Au -4.366 -0.832 -2.339", "Au -2.903 -3.366 -2.339", "Au 2.898 -3.367 -2.348"], "at_the_reference": ["Ir 0.000 0.000 0.000", "Au -0.001 -1.659 2.345", "Au 1.437 -0.829 -2.345", "Au -1.437 0.829 2.345", "Au 0.001 1.659 -2.345", "Au 1.436 0.829 2.346", "Au -1.436 -0.829 -2.346", "Au 1.439 -2.493 0.000", "Au -1.439 2.493 0.000", "Au 1.440 2.493 0.000", "Au 2.879 0.001 0.000", "Au -1.440 -2.493 0.000", "Au -2.879 -0.001 0.000", "Au 0.000 -3.399 -2.392", "Au 2.943 -1.699 2.392", "Au -2.943 1.699 -2.392", "Au 0.000 3.399 2.392", "Au 2.944 1.700 -2.394", "Au -2.944 -1.700 2.394", "Au 1.464 -4.192 2.371", "Au 2.899 -3.364 -2.371", "Au -2.899 3.364 2.371", "Au -1.464 4.192 -2.371", "Au 2.899 3.365 2.371", "Au -4.363 -0.828 -2.371", "Au 4.363 0.828 2.371", "Au -2.899 -3.365 -2.371", "Au 1.459 0.842 -4.750", "Au -1.459 -0.842 4.750", "Au 1.459 -0.842 4.749"]}, "run_times": ["r²SCAN relaxation of the perfect crystal, in the DFT code (1 atoms): 12 s on 8 vCPUs (AMD EPYC).", "r²SCAN single points of the perfect crystal, in the DFT code (9 atoms): 137 s on 8 vCPUs (AMD EPYC).", "r²SCAN relaxations and single points along a slip, in the DFT code, 2 runs (9 atoms): 99 to 1,285 s each on 16 vCPUs (AMD EPYC).", "a search of a guest's sites and forms on the learned potential PET-MAD (108 atoms): 30 s on 16 vCPUs (Intel Xeon).", "r²SCAN runs of the wide cell without a guest, in the DFT code, 2 runs (108 atoms): 110 to 742 s each on 16 vCPUs (AMD EPYC).", "r²SCAN relaxation and single point of a guest at one site, in the DFT code, 5 runs (108 atoms): 1,368 to 4,396 s each on 16 vCPUs (AMD EPYC, Intel Xeon, Intel Xeon 6975P-C).", "PBEsol search for the perfect crystal's volume, in the DFT code (1 atoms): 5 s on 8 vCPUs (AMD EPYC).", "PBEsol single points on r²SCAN's structures, in the DFT code, 4 runs (108 atoms): 492 to 1,002 s each on 16 vCPUs (AMD EPYC, AMD EPYC 9755, Intel Xeon 6975P-C).", "RPBE search for the perfect crystal's volume, in the DFT code (1 atoms): 5 s on 8 vCPUs (AMD EPYC).", "RPBE single points on r²SCAN's structures, in the DFT code, 4 runs (108 atoms): 577 to 1,030 s each on 16 vCPUs (AMD EPYC, AMD EPYC 9755, Intel Xeon)."]}